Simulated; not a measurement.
{"series": "Adsorption of BCl3 on bare oxides", "what_changes": "the oxide", "about": "These values are gathered from the members' own records, and the series may have further members that aren't given here. A pair of members is compared in the methods that have both. The methods disagree on it if two put it in opposite orders, each by more than any stated margin, and it's otherwise too close to tell if one is within that margin. Signs are counted likewise. A percentage is null where the mean size is within the margin. Agreement between methods doesn't show that they're right.", "quantities": [{"quantity": "adsorption energy, in eV", "methods_and_checks": ["Plane-wave PAW DFT, with one adsorbate in a periodic slab's cell. A learned potential proposed the poses, r²SCAN+rVV10 relaxed the best, and the other functionals took its lowest structure, which they relaxed again on metals and left as it was elsewhere, so another form may be lower in them. Each value is for the lowest structure found in which the adsorbate stays whole, counted from the clean slab and the free adsorbate, and is negative for binding. A member that reacted in every start, or in effect in its lowest structure, is missing. Reactions weren't searched for and no barrier was calculated, so a member with no remark on a lower product may be only metastable too. Members can also differ in their cell, as each one's coverage shows, and unlike surfaces in their slab's thickness and in how fully they're ended."], "members": [{"member": "bare MgO(100)", "note": "0.7 per nm²; B bonded to the surface's O at 1.42 Å, with 1 Mg–O bond of the slab opened; its class is unchecked against measurements", "r²SCAN+rVV10": -2.27, "rev-vdW-DF2": -1.98, "RPBE-D3": -2.05, "HSE06-D3": -2.57, "ωB97M-V": -2.32}, {"member": "bare α-Al₂O₃(0001)", "note": "0.7 per nm²; B bonded to the surface's O at 1.39 Å, with 1 Al–O bond of the slab opened; the search also met a lower product of a reaction, at -2.92 eV in r²SCAN+rVV10; its class is unchecked against measurements", "r²SCAN+rVV10": -2.08, "rev-vdW-DF2": -1.94, "RPBE-D3": -1.8, "HSE06-D3": -2.13, "ωB97M-V": -2.09}, {"member": "bare α-quartz SiO₂(0001), closed by siloxane bridges", "note": "0.7 per nm²; no bond to the surface; its class is unchecked against measurements", "r²SCAN+rVV10": -0.33, "rev-vdW-DF2": -0.29, "RPBE-D3": -0.33, "HSE06-D3": -0.41, "ωB97M-V": -0.37}, {"member": "bare NiO(100)", "note": "0.7 per nm²; B bonded to the surface's O at 1.43 Å; its class is unchecked against measurements", "r²SCAN+rVV10": -2.39, "rev-vdW-DF2": -2.14, "RPBE-D3": -1.94, "HSE06-D3": -2.46}, {"member": "bare Cu₂O(111)", "note": "0.8 per nm²; Cl bonded to the surface's Cu at 2.20 Å; counted from a metastable form of the clean slab; its class is unchecked against measurements", "r²SCAN+rVV10": -2.62, "rev-vdW-DF2": -2.37, "RPBE-D3": -2.22, "HSE06-D3": -3.09, "ωB97M-V": -3.17}, {"member": "bare wurtzite ZnO(10-10)", "note": "0.7 per nm²; B bonded to the surface's O at 1.41 Å; the search also met a lower product of a reaction, at -2.99 eV in r²SCAN+rVV10; its class is unchecked against measurements", "r²SCAN+rVV10": -2.63, "rev-vdW-DF2": -2.3, "RPBE-D3": -2.27, "HSE06-D3": -2.77, "ωB97M-V": -2.78}, {"member": "bare β-Ga₂O₃(010)", "note": "0.7 per nm²; B bonded to the surface's O at 1.40 Å; counted from a metastable form of the clean slab; the search also met a lower product of a reaction, at -4.15 eV in r²SCAN+rVV10; its class is unchecked against measurements", "r²SCAN+rVV10": -2.47, "rev-vdW-DF2": -2.08, "RPBE-D3": -1.67, "HSE06-D3": -2.47, "ωB97M-V": -2.47}, {"member": "bare bixbyite Y₂O₃(111)", "note": "0.5 per nm²; Cl bonded to the surface's Y at 2.76 Å; the search also met a lower product of a reaction, at -4.29 eV in r²SCAN+rVV10; its class is unchecked against measurements", "r²SCAN+rVV10": -3.46, "rev-vdW-DF2": -3.13, "RPBE-D3": -2.95, "HSE06-D3": -3.68, "ωB97M-V": -3.55}, {"member": "bare monoclinic ZrO₂(-111)", "note": "0.8 per nm²; B bonded to the surface's O at 1.37 Å; its class is unchecked against measurements", "r²SCAN+rVV10": -2.87, "rev-vdW-DF2": -2.53, "RPBE-D3": -2.24, "HSE06-D3": -3.08, "ωB97M-V": -3.01}, {"member": "bare α-MoO₃(010)", "note": "0.8 per nm²; no bond to the surface; its class is unchecked against measurements", "r²SCAN+rVV10": -0.31, "rev-vdW-DF2": -0.24, "RPBE-D3": -0.26, "HSE06-D3": -0.35, "ωB97M-V": -0.32}, {"member": "bare bixbyite In₂O₃(111)", "note": "0.6 per nm²; B bonded to the surface's O at 1.41 Å; the search also met a lower product of a reaction, at -3.38 eV in r²SCAN+rVV10; its class is unchecked against measurements", "r²SCAN+rVV10": -2.58, "rev-vdW-DF2": -2.16, "RPBE-D3": -1.91, "HSE06-D3": -2.72, "ωB97M-V": -2.67}, {"member": "bare rutile SnO₂(110)", "note": "0.8 per nm²; B bonded to the surface's O at 1.50 Å; the search also met a lower product of a reaction, at -3.21 eV in r²SCAN+rVV10; its class is unchecked against measurements", "r²SCAN+rVV10": -1.1, "rev-vdW-DF2": -0.79, "RPBE-D3": -0.49, "HSE06-D3": -1.19, "ωB97M-V": -1.2}, {"member": "bare monoclinic HfO₂(-111)", "note": "0.8 per nm²; B bonded to the surface's O at 1.37 Å; its class is unchecked against measurements", "r²SCAN+rVV10": -2.95, "rev-vdW-DF2": -2.57, "RPBE-D3": -2.29, "HSE06-D3": -3.12, "ωB97M-V": -3.07}, {"member": "bare monoclinic WO₃(001)", "note": "0.9 per nm²; B bonded to the surface's O at 1.45 Å; its class is unchecked against measurements", "r²SCAN+rVV10": -1.07, "rev-vdW-DF2": -0.84, "RPBE-D3": -0.4, "HSE06-D3": -0.9, "ωB97M-V": -0.96}], "agreement": {"margin": 0.05, "all methods": {"on_each_member's_sign": {"agree": 14, "disagree": 0}, "on_each_pair's_order": {"agree": 74, "disagree": 7, "too_close_to_tell": 10}}, "rev-vdW-DF2 against r²SCAN+rVV10": {"on_each_member's_sign": {"agree": 14, "disagree": 0}, "on_each_pair's_order": {"agree": 82, "disagree": 1, "too_close_to_tell": 8}, "mean_difference": 0.269, "mean_absolute_difference_as_percent_of_the_mean_size": 12.9, "mean_absolute_difference_in_changes_between_members_as_percent_of_their_mean_size": 12.0}, "RPBE-D3 against r²SCAN+rVV10": {"on_each_member's_sign": {"agree": 14, "disagree": 0}, "on_each_pair's_order": {"agree": 76, "disagree": 5, "too_close_to_tell": 10}, "mean_difference": 0.451, "mean_absolute_difference_as_percent_of_the_mean_size": 21.7, "mean_absolute_difference_in_changes_between_members_as_percent_of_their_mean_size": 25.9}, "HSE06-D3 against r²SCAN+rVV10": {"on_each_member's_sign": {"agree": 14, "disagree": 0}, "on_each_pair's_order": {"agree": 80, "disagree": 2, "too_close_to_tell": 9}, "mean_difference": -0.129, "mean_absolute_difference_as_percent_of_the_mean_size": 7.4, "mean_absolute_difference_in_changes_between_members_as_percent_of_their_mean_size": 15.0}, "ωB97M-V against r²SCAN+rVV10": {"on_each_member's_sign": {"agree": 13, "disagree": 0}, "on_each_pair's_order": {"agree": 71, "disagree": 2, "too_close_to_tell": 5}, "mean_difference": -0.0954, "mean_absolute_difference_as_percent_of_the_mean_size": 5.5, "mean_absolute_difference_in_changes_between_members_as_percent_of_their_mean_size": 12.7}}}]}